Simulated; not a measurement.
{"title": "Ordered monolayers of R–Si(OH)₃ (R = undecyl) on α-quartz SiO₂(0001) with 9.7 geminal silanols per nm²", "method": "Plane-wave PAW DFT in VASP 6.6.1, at 0 K with no vibrations. rev-vdW-DF2 relaxed the structures, and r²SCAN+rVV10, optB88-vdW and BEEF-vdW are single points on those. The three vdW-DFs use VASP's recommended PAW datasets at 500 eV, and r²SCAN+rVV10 harder ones at 600 eV. The single points have real-space projectors, a dipole correction and on a metal a finer mesh of k-points than the relaxations. Smearing is Gaussian, of 0.15 eV on a metal and otherwise 0.03, and energies are extrapolated to none. At each density, rigid molecules with extended chains were packed from random starts, the learned potential PET-MAD-S with D3 relaxed and varied the best of those, and DFT relaxed the lowest few. The free molecule is the lowest of up to four conformers, with its chain extended. Where a layer seemed to lie too high it had a further start, which was built from a like layer with another tail or on a like face, or came from a longer search on the potential.", "known_errors": "This kind of calculation missed our marks against measured monolayers, each of which was compared at its measured density, or else at the one with the lowest energy per molecule. For 33 layers the change of work function was off by 0.5 to 0.6 eV (69 to 87%, by the functional), mostly too negative, which is about as poor as guessing one value. Only 8 of those were measured from a clean face, and there rev-vdW-DF2 was off by 0.4 eV (56%). The tilts of 22 were off by 23° (109%), mostly too large. The thicknesses of 13 were off by 18%, and the densities of 18 by 19%, both mostly too small. The energies are unchecked. A second, harder search of 55 random layers found a packing over 0.1 eV lower for 3 of them, by up to 0.3 eV (16%). It moved their changes of work function, which depend strongly on the packing, by about 0.14 eV (12%) on average, and by up to 1.6 eV. Finer k-points moved 16 layers' energies by at most 0.02 eV (0.3% on average). The layer is a perfect crystal with at most three molecules in its cell, on a flat face. So small a cell can space the heads unevenly, which overstates a layer's crowding. A real layer has disordered chains, domains and pinholes, and may rebuild the face, as thiolates do on Cu, Ag and Au by binding adatoms. The search started from the stated form of the head, with acidic protons free to move, so another form may be lower. No barrier to forming the layer, or to its falling apart, was calculated. The energies leave out the entropy that a gas loses on binding, and any solvent, so they don't by themselves say which density forms. Its silanols aren't condensed with each other, as a real silane layer's partly are.", "face": {"name": "α-quartz SiO₂(0001) with 9.7 geminal silanols per nm²", "made": "The slab was cut from the bulk crystal, with five planes of Si. Its lowest layers are held at the bulk's places, and their cut bonds are capped with OH. Its top was annealed with the learned potential PET-MAD-S 1.6, and r²SCAN+rVV10 then chose among several forms. It keeps the lattice constants of r²SCAN+rVV10, and was relaxed again in each layer's own cell."}, "molecule": {"formula": "C₁₁H₂₆O₃Si", "smiles": "O[Si](O)(O)CCCCCCCCCCC", "R": "undecyl"}, "equation": "O–H* + R–Si(OH)₃ → O–Si(OH)₂R* + H₂O", "notation": "* marks what is on the face, and a negative energy is downhill from the clean face and the gas. A tilt is from the face's normal, and the thickness runs from the clean face's highest atom to each molecule's highest, both other than H, and is averaged over the cell's molecules. The change of work function is that of the vacuum level over the face, against that under the slab. It leaves out band bending.", "layers": [{"molecules_per_nm²": 4.87, "area_per_molecule_Å²": 20.5, "molecules_in_the_cell": 1, "k_points": "4×4", "energy_of_the_equation_per_molecule_eV": {"rev-vdW-DF2": -1.31, "r²SCAN+rVV10": -1.46, "optB88-vdW": -1.83, "BEEF-vdW": -0.67}, "energy_per_area_in_rev-vdW-DF2_eV_per_nm²": -6.4, "change_of_work_function_eV": {"rev-vdW-DF2": -1.49, "r²SCAN+rVV10": -1.48, "optB88-vdW": -1.49, "BEEF-vdW": -1.49}, "tilt_of_each_tail_degrees": [35], "thickness_Å": 13.7, "gauche_bonds_within_the_cell's_tails": 0, "each_molecule's_bonds_to_the_face_Å": ["Si–O 1.63"], "packings_relaxed_with_the_potential": 80, "DFT's_other_packings_above_it_eV_per_molecule": [0.08, 0.08, 0.17], "notes_on_the_results": {"doubts": ["One of the face's O has moved by 1.0 Å under the layer, and the values include that change of the face."]}}, {"molecules_per_nm²": 3.25, "area_per_molecule_Å²": 30.8, "molecules_in_the_cell": 2, "k_points": "2×2", "energy_of_the_equation_per_molecule_eV": {"rev-vdW-DF2": -1.2, "r²SCAN+rVV10": -1.25, "optB88-vdW": -1.67, "BEEF-vdW": -0.92}, "energy_per_area_in_rev-vdW-DF2_eV_per_nm²": -3.9, "change_of_work_function_eV": {"rev-vdW-DF2": -0.31, "r²SCAN+rVV10": -0.3, "optB88-vdW": -0.31, "BEEF-vdW": -0.31}, "tilt_of_each_tail_degrees": [54, 54], "thickness_Å": 10.5, "gauche_bonds_within_the_cell's_tails": 0, "each_molecule's_bonds_to_the_face_Å": ["Si–O 1.68", "Si–O 1.65"], "packings_relaxed_with_the_potential": 80, "DFT's_other_packings_above_it_eV_per_molecule": [0.02, 0.1], "notes_on_the_results": {"doubts": ["One of the face's O has moved by 1.0 Å under the layer, and the values include that change of the face."]}}], "between_the_densities": {"molecules_per_nm²_with_the_lowest_energy_per_molecule": {"rev-vdW-DF2": 4.87, "r²SCAN+rVV10": 4.87, "optB88-vdW": 4.87, "BEEF-vdW": 3.25}, "one_density_is_within_0.05_eV_of_the_lowest_in_every_method": false, "energy_of_each_added_molecule_eV": {"from 3.25 to 4.87 per nm²": {"rev-vdW-DF2": -1.5, "r²SCAN+rVV10": -1.9, "optB88-vdW": -2.1, "BEEF-vdW": -0.2}}, "note": "An added molecule's energy is a small difference between two layers, which magnifies their errors several times."}, "structure_of_one_layer": {"molecules_per_nm²": 4.87, "cell_Å": [[-0.92, 4.78, 0.0], [-4.599, 1.593, 0.0], [0.0, 0.0, 48.0]], "atoms_Å": ["Si -0.49 2.56 2.10 held", "O -4.12 5.29 2.70 held", "O -0.87 1.54 3.29 held", "Si -2.13 0.74 3.89 held", "O -2.55 4.10 4.49", "O -2.84 1.56 5.11", "Si -2.87 3.07 5.72", "O -4.33 3.36 6.36", "O -1.77 3.27 6.90", "Si -5.09 4.15 7.57", "O -4.17 5.30 8.26", "O -0.85 1.48 8.74", "Si -2.04 0.57 9.35", "O -4.30 3.22 1.00 held", "H -4.60 2.30 1.01 held", "O -1.66 3.46 1.44 held", "H -2.56 3.19 1.19 held", "O -2.48 1.17 10.80", "O -2.52 3.80 9.65", "H -1.91 3.67 10.44", "Si -3.57 1.45 11.98", "O -4.77 0.30 11.86", "O -4.27 2.89 11.56", "C -2.90 1.52 13.70", "C -2.37 0.22 14.33", "C -1.80 0.46 15.72", "C -1.23 -0.79 16.41", "C -0.65 -0.50 17.79", "C -0.08 -1.73 18.49", "C 0.51 -1.42 19.86", "C 1.08 -2.64 20.58", "C 1.65 -2.32 21.96", "C 2.20 -3.54 22.70", "C 2.75 -3.19 24.08", "H -4.39 -0.64 11.85", "H -3.82 3.23 10.73", "H -3.71 1.93 14.33", "H -2.10 2.29 13.72", "H -1.60 -0.23 13.67", "H -3.19 -0.53 14.39", "H -1.00 1.22 15.65", "H -2.58 0.91 16.37", "H -2.03 -1.55 16.49", "H -0.45 -1.24 15.76", "H 0.15 0.27 17.69", "H -1.43 -0.04 18.43", "H 0.70 -2.18 17.85", "H -0.87 -2.49 18.59", "H 1.30 -0.65 19.76", "H -0.27 -0.96 20.50", "H 1.87 -3.10 19.95", "H 0.29 -3.41 20.68", "H 2.44 -1.56 21.86", "H 0.86 -1.85 22.58", "H 1.40 -4.30 22.80", "H 2.99 -4.01 22.09", "H 1.97 -2.74 24.72", "H 3.58 -2.46 24.00", "H 3.14 -4.08 24.60"]}, "run_times": ["rev-vdW-DF2 relaxation of a molecule in VASP, with the learned potential PET-MAD-S choosing the steps, 3 runs (41 atoms): 460 to 1,020 s each on 32 vCPUs (AMD EPYC, Intel Xeon).", "single points of a molecule in VASP, in rev-vdW-DF2, optB88-vdW, BEEF-vdW (41 atoms): 551 s on 32 vCPUs (AMD EPYC).", "single points of a molecule in VASP, in r²SCAN+rVV10 (41 atoms): 434 s on 32 vCPUs (Intel Xeon).", "rev-vdW-DF2 relaxation of a molecule in VASP, with the learned potential PET-MAD-S choosing the steps (3 atoms): 206 s on 8 vCPUs (AMD EPYC).", "single points of a molecule in VASP, in rev-vdW-DF2, optB88-vdW, BEEF-vdW (3 atoms): 410 s on 8 vCPUs (AMD EPYC).", "single points of a molecule in VASP, in r²SCAN+rVV10 (3 atoms): 295 s on 8 vCPUs (AMD EPYC).", "search over packings with the learned potential PET-MAD-S and D3 (59 atoms): 506 s on 16 vCPUs (AMD EPYC).", "rev-vdW-DF2 relaxation in VASP, with the learned potential PET-MAD-S choosing the steps, 10 runs (59 to 139 atoms): 338 to 2,384 s each on 32 vCPUs (AMD EPYC, Intel Xeon).", "rev-vdW-DF2 relaxation in VASP, with the learned potential PET-MAD-S choosing the steps, 2 runs (21 atoms): 463 to 651 s each on 16 vCPUs (AMD EPYC, Intel Xeon).", "single points in VASP, in rev-vdW-DF2, optB88-vdW, BEEF-vdW, 3 runs (59 to 139 atoms): 356 to 697 s each on 32 vCPUs (AMD EPYC).", "single points in VASP, in r²SCAN+rVV10, 4 runs (21 to 139 atoms): 374 to 1,090 s each on 32 vCPUs (AMD EPYC, Intel Xeon).", "single points in VASP, in rev-vdW-DF2, with spin, 2 runs (59 to 139 atoms): 271 to 552 s each on 32 vCPUs (AMD EPYC, Intel Xeon).", "single points in VASP, in rev-vdW-DF2, optB88-vdW, BEEF-vdW (21 atoms): 429 s on 16 vCPUs (AMD EPYC).", "search over packings with the learned potential PET-MAD-S and D3 (139 atoms): 1,068 s on 32 vCPUs (AMD EPYC)."]}